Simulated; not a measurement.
{"material": "amorphous Si₁₁Ga₅Te₈₄", "family": "chalcogenide glasses", "design": {"Ge": 0, "As": 0, "Sb": 0, "Si": 11, "Ga": 5, "chalcogens": {"Te": 100}}, "nominal_atomic_percent": {"Si": 11, "Ga": 5, "Te": 84.0}, "method": "One small cell of this glass, which a learned potential quenched from the melt. r²SCAN-D3 in the DFT code relaxed the atoms without spin, in a cell whose volume the potential had set, and HSE06 was run on the result. A gap lies between a cell's highest filled and lowest empty levels at Γ. The gap without tail states leaves about four orbitals per hundred atoms out of each band. The formation energy is from the elements' crystals, with no correction. The quench is many orders of magnitude faster than any real melt's, and the glass has no hydrogen or pores, so a deposited film may be denser or lighter. This composition may crystallise or unmix when it is really melted. In tests r²SCAN-D3 lowered the potential's resting cells by 20 to 75 meV/atom, so the potential's structures are approximate.", "check_against_measurements": "None of these values has been checked against measurements.", "atoms_in_the_cell": {"Ga": 4, "Si": 9, "Te": 68}, "shows_crystalline_order": false, "formation_energy_ev_per_atom": 0.048, "r2scan_gap_ev": 0.252, "r2scan_gap_without_tail_states_ev": 0.706, "hse06_gap_ev": 0.4, "hse06_gap_without_tail_states_ev": 0.952, "relaxation": {"converged": true, "steps": 24, "energy_change_ev": -3.486, "largest_force_left_ev_per_angstrom": 0.056}, "structure_from_the_learned_potential": {"cubic_cell_side_angstrom": 14.29, "positions_angstrom": {"Ga": [[5.665, 1.879, 7.023], [10.775, 8.859, 1.694], [2.798, 4.68, 6.172], [11.817, 6.07, 11.12]], "Si": [[0.471, 9.609, 4.991], [2.769, 13.637, 14.127], [6.31, 6.045, 10.342], [6.881, 9.618, 11.156], [3.116, 7.35, 3.487], [3.32, 5.199, 2.464], [2.804, 1.977, 12.106], [13.955, 9.558, 8.669], [4.389, 7.358, 10.667]], "Te": [[10.509, 11.36, 0.917], [4.005, 0.238, 5.842], [13.931, 4.556, 11.449], [3.737, 13.568, 2.149], [3.643, 4.278, 12.841], [8.281, 11.058, 6.814], [2.25, 6.492, 9.628], [8.491, 11.503, 10.723], [10.877, 11.858, 7.438], [11.824, 8.405, 12.345], [2.465, 10.814, 5.982], [0.301, 0.41, 6.407], [0.992, 13.094, 3.17], [2.164, 1.854, 9.674], [13.473, 0.588, 2.145], [0.838, 8.63, 10.707], [4.537, 0.189, 12.534], [13.321, 11.556, 14.113], [13.934, 2.769, 4.856], [1.04, 1.201, 13.829], [8.767, 3.093, 9.267], [10.592, 4.446, 3.875], [6.39, 5.46, 4.276], [14.106, 14.27, 10.596], [6.879, 13.935, 2.038], [5.687, 5.118, 1.588], [8.166, 7.424, 11.37], [7.572, 2.508, 5.368], [13.103, 4.917, 2.773], [12.452, 7.187, 0.54], [5.506, 10.647, 4.354], [1.892, 11.394, 13.451], [8.638, 1.124, 12.831], [9.776, 0.722, 1.758], [11.158, 6.495, 8.625], [1.539, 4.943, 0.714], [3.45, 7.22, 5.945], [9.99, 0.813, 10.409], [12.019, 13.084, 12.158], [4.24, 7.721, 13.177], [7.643, 12.773, 13.063], [8.86, 0.103, 5.999], [4.999, 9.502, 9.466], [8.271, 7.57, 4.128], [6.204, 3.809, 11.512], [11.056, 3.864, 7.846], [11.56, 10.017, 9.429], [11.052, 9.1, 4.302], [5.734, 10.151, 13.342], [4.246, 3.777, 8.283], [12.36, 3.055, 13.15], [3.256, 3.229, 4.041], [6.587, 5.736, 7.848], [8.21, 8.282, 7.1], [12.989, 11.224, 4.211], [4.647, 8.999, 2.318], [8.535, 7.561, 1.312], [7.798, 11.445, 2.728], [0.31, 4.414, 6.95], [4.78, 12.742, 7.849], [0.867, 8.295, 2.87], [9.236, 3.492, 1.694], [11.072, 0.22, 4.244], [10.103, 4.543, 12.436], [13.841, 7.995, 6.712], [0.79, 11.75, 8.055], [6.526, 0.303, 8.954], [12.615, 0.752, 8.351]]}}, "structure_relaxed_by_dft": {"cubic_cell_side_angstrom": 14.29, "positions_angstrom": {"Ga": [[5.621, 1.978, 6.732], [10.687, 8.662, 1.615], [2.615, 4.875, 6.28], [11.586, 5.763, 11.064]], "Si": [[0.186, 9.738, 4.886], [2.752, 13.613, 13.664], [6.22, 6.116, 10.439], [6.615, 9.726, 10.988], [3.112, 7.426, 3.5], [3.252, 5.289, 2.395], [3.224, 2.093, 11.942], [13.924, 9.416, 8.61], [4.231, 7.389, 10.609]], "Te": [[10.527, 11.2, 0.632], [3.885, 0.299, 5.636], [13.715, 4.368, 11.643], [3.421, 13.445, 1.775], [3.779, 4.398, 13.01], [7.956, 10.83, 7.404], [2.203, 6.331, 9.546], [8.16, 11.576, 10.284], [10.792, 12.09, 7.602], [11.501, 8.153, 12.311], [2.191, 10.999, 5.775], [0.635, 0.134, 6.688], [0.788, 12.652, 2.378], [2.401, 2.222, 9.568], [13.786, 0.774, 2.312], [0.25, 7.976, 10.627], [4.79, 0.13, 12.407], [13.476, 11.351, 13.352], [0.161, 2.368, 4.864], [1.186, 1.301, 13.261], [8.425, 3.104, 9.4], [11.049, 4.679, 4.178], [6.108, 5.286, 4.217], [14.156, 0.16, 10.529], [7.439, 14.088, 2.716], [5.536, 4.77, 1.398], [7.953, 7.625, 11.473], [7.487, 2.839, 5.106], [13.542, 4.626, 2.928], [12.647, 7.406, 0.384], [5.51, 10.691, 4.405], [1.829, 11.547, 12.515], [8.722, 0.572, 13.129], [9.994, 0.58, 2.163], [11.209, 6.104, 8.506], [1.495, 5.03, 0.659], [3.409, 7.344, 5.979], [9.903, 0.856, 10.648], [12.238, 13.738, 12.39], [3.876, 7.971, 13.053], [8.218, 12.115, 13.405], [9.068, 0.419, 6.334], [4.854, 9.395, 9.239], [8.241, 7.48, 4.364], [6.382, 3.943, 11.715], [10.64, 3.521, 7.754], [11.769, 10.368, 9.572], [11.004, 8.815, 4.205], [5.43, 10.315, 13.143], [4.352, 3.9, 8.198], [12.147, 3.927, 13.902], [3.337, 3.469, 4.175], [6.84, 5.765, 7.978], [8.649, 8.172, 7.572], [12.582, 11.198, 4.056], [4.947, 8.813, 2.406], [8.516, 7.125, 1.49], [7.91, 11.325, 3.155], [0.234, 4.262, 7.053], [4.52, 12.985, 7.81], [0.934, 8.591, 2.775], [9.542, 4.4, 1.923], [11.245, 0.794, 4.73], [9.803, 4.505, 12.604], [13.748, 8.0, 6.559], [1.299, 11.303, 8.387], [6.546, 0.47, 8.652], [12.547, 0.127, 8.152]]}}, "run_times": ["a learned potential's quench at 0.5 K/ps in LAMMPS, 4 melts to a run, 4 runs (400 atoms): 5,116 to 5,162 s each on 4 vCPUs (AMD EPYC).", "a learned potential's quench of 6 small cells in LAMMPS (81 atoms): 170 s on 4 vCPUs (AMD EPYC).", "r²SCAN-D3 relaxation, 6 runs (81 atoms): 327 to 973 s each on 16 vCPUs (AMD EPYC, Intel Xeon).", "r²SCAN-D3 single point, 6 runs (81 atoms): 10 to 16 s each on 16 vCPUs (AMD EPYC).", "HSE06 single point, 6 runs (81 atoms): 29 to 43 s each on 16 vCPUs (AMD EPYC)."]}